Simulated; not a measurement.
{"formula": "CsLu(BH4)4", "space_group": "I4_1/a", "property": "orbital make-up of the electronic states", "method": {"name": "r²SCAN, with Löwdin's projections of the states", "program": "our DFT code", "known_error": "In our tests on 61 crystals, our DFT code and VASP agreed within 0.05 eV on a centre and 1 point on a share nine times in ten, but another choice of orbitals often changes a share by 10 to 60% of itself, and typically moves a centre by 0.1 eV, or by 0.3 for an early metal's d and 0.7 for a metal's p."}, "notes": ["Our DFT code projects the states on free atoms' orbitals, made orthogonal by Löwdin's method, and our own script averages over energy, so counts and shares are approximate.", "A shell's centre is the mean energy of the middle 80% of its filled states, over all its element's atoms, and its marks are the means around their 10% and 90% points. Its count includes its share of the bonds, so a formally empty shell has one too.", "Energies are from the valence-band top, and states are counted down to −12 eV, or −17 for Cs 5p, Lu 5d and B 2p. A shell may have gaps between its marks, so its centre is a mean and needn't be a level. Weight in a distant band can pull a mark far out, and the centre too.", "The shares of the highest filled and the lowest empty state are means over any states that are degenerate with them. Those within 0.3 eV can differ, since a flatter band nearby can outweigh that state.", "The rest of the states lies in shells that aren't named, such as most elements' outer s, or in no orbital, as between the atoms. Most metals' empty p shells aren't projected on, so their neighbours' counts and shares take in part of that weight.", "The empty d shell of Cs isn't projected on, so the other atoms' shares take in part of that weight.", "The d shell of Lu is wide enough to take in part of the neighbours' states, so its weight in the filled states can be too high.", "r²SCAN puts Lu's filled 4f levels too high, so their centre is too shallow, and their share of the highest filled states can be too high.", "These states are calculated without spin–orbit coupling, which would split Cs 5p and Lu 4f.", "The remaining notes are on the crystal's structure and ground state.", "The gap in r²SCAN is typically 20 to 30% too narrow, by our tests."], "values": {"filled_shells": {"Cs 5p": {"electrons_per_atom": 6.0, "centre_eV": -5.66, "lower_mark_eV": -6.1, "upper_mark_eV": -5.5}, "Lu 5d": {"electrons_per_atom": 1.8, "centre_eV": -2.11, "lower_mark_eV": -6.3, "upper_mark_eV": -0.9}, "Lu 4f": {"electrons_per_atom": 14.0, "centre_eV": -1.84, "lower_mark_eV": -2.0, "upper_mark_eV": -1.5}, "B 2p": {"electrons_per_atom": 2.7, "centre_eV": -1.05, "lower_mark_eV": -1.9, "upper_mark_eV": -0.2}, "H 1s": {"electrons_per_atom": 0.9, "centre_eV": -2.23, "lower_mark_eV": -6.6, "upper_mark_eV": -0.2}}, "shares_within_0.3_eV_of_the_valence_band_top_percent": {"H 1s": 47, "B 2p": 44, "Lu 4f": 7, "the rest": 1}, "shares_within_0.3_eV_of_the_conduction_band_bottom_percent": {"Lu 5d": 43, "B 2p": 24, "H 1s": 16, "the rest": 17}, "shares_of_the_highest_filled_state_percent": {"H 1s": 48, "B 2p": 44, "Lu 4f": 6, "the rest": 1}, "shares_of_the_lowest_empty_state_percent": {"Lu 5d": 42, "B 2p": 25, "H 1s": 18, "the rest": 15}}, "structure": {"origin_choice": 2, "cell": {"a": 7.432, "c": 18.896}, "sites": [["Cs", "4a", 0, 0.25, 0.125], ["Lu", "4b", 0, 0.25, 0.625], ["B", "16f", 0.107, 0.0008, 0.6949], ["H", "16f", 0.0517, 0.4648, 0.7077], ["H", "16f", 0.11, 0.4436, 0.545], ["H", "16f", 0.1156, 0.4681, 0.3691], ["H", "16f", 0.1285, 0.0867, 0.9796]], "relaxed_in": "r²SCAN", "starting_structure": "a guess, made by putting other elements into another crystal's structure, and relaxing or resizing it with learned potentials"}, "ground_state": {"method": "r²SCAN", "program": "our DFT code", "energy_above_hull_meV_per_atom": 0, "magnetic_order": "none"}, "notes_on_the_results": {"notes": ["The highest energy at which Cs 5p holds most of the states is −5.51 eV, and the next band begins 3.40 eV above that."]}, "run_times": {"this_property": ["Our DFT code, r²SCAN single point with density of states (44 atoms, 4×4×4 k-mesh, 8×8×8 k-mesh for the density of states): 18 s on 16 vCPUs (AMD EPYC)."]}}